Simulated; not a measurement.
{"formula": "Ca4Au5Si3", "space_group": "Cm", "property": "plasma frequency and Fermi velocity", "method": {"name": "r²SCAN", "program": "The DFT code and BoltzTraP2 26.3.1", "known_error": "In our tests on 28 metals, its plasma frequencies missed the measured ones by 13% in the median and were mostly too high, most of all in the magnets Fe and FeSn, at 1.7 and 2.6 times the measured."}, "notes": ["BoltzTraP2 interpolated the bands from 1840 irreducible k-points. The sums over the Fermi surface are at 300 K, without spin–orbit coupling. The plasma frequency is Drude's, unscreened. All electrons are taken to have one mean free path λ, which isn't calculated. Correlations that make electrons heavier are left out."], "values": {"plasma_frequency_eV": 2.85, "rms_fermi_velocity_1e5_m_per_s": 3.96, "resistivity_times_mean_free_path_1e-16_ohm_m2": 30.5, "lowest_plasma_frequency_eV": 1.76, "highest_plasma_frequency_eV": 3.89, "resistivity_times_mean_free_path_along_best_axis_1e-16_ohm_m2": 15.5, "resistivity_times_mean_free_path_along_worst_axis_1e-16_ohm_m2": 78.9}, "structure": {"cell": {"a": 10.54, "b": 4.446, "c": 10.587, "beta": 93.96}, "sites": [["Ca", "2a", 0, 0, 0], ["Ca", "2a", 0.1914, 0, 0.2878], ["Ca", "2a", 0.4895, 0, 0.4986], ["Ca", "2a", 0.6945, 0, 0.7936], ["Au", "2a", 0.1887, 0, 0.5834], ["Au", "2a", 0.4075, 0, 0.7981], ["Au", "2a", 0.4815, 0, 0.1914], ["Au", "2a", 0.7178, 0, 0.075], ["Au", "2a", 0.8924, 0, 0.3181], ["Si", "2a", 0.2965, 0, 0.0045], ["Si", "2a", 0.7911, 0, 0.5259], ["Si", "2a", 0.9725, 0, 0.6949]], "relaxed_in": "r²SCAN", "starting_structure": "a guess, made by putting other elements into another crystal's structure, and relaxing or resizing it with learned potentials"}, "ground_state": {"method": "r²SCAN", "program": "dft", "energy_above_hull_meV_per_atom": 0, "magnetic_order": "none"}, "notes_on_the_results": {"notes": ["The plasma frequency is 3.89 eV along b, 2.48 along [10−1] and 1.76 along [101], with a root mean square of 2.85. On their own k-mesh, these sums have 0.41 states per eV and atom at the Fermi level.", "The resistivity times λ is 15.5 × 10⁻¹⁶ Ω m² along b, 46.9 at 10° from [10−1] and 78.9 at 10° from [101], with a harmonic mean of 30.5."]}, "run_times": {"this_property": ["r²SCAN single point with band energies, 8 runs (12 atoms, 180 k-points): from 20 s (bands at 112 k-points) to 53 s (bands at 920 k-points) on 16 vCPUs (AMD EPYC), summing to 5.7 min.", "BoltzTraP2, band interpolation and Boltzmann transport, 4 runs (12 atoms, 6 bands): from 3 s (112 irreducible k-points) to 20 s (1,840 irreducible k-points) on 4 vCPUs (AMD EPYC), summing to 33 s.", "Together these used 93 vCPU-minutes."]}}